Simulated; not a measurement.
{"film": "amorphous In–Zn oxide (In:Zn = 1:1)", "defect": "one added O", "method": "Plane-wave PAW DFT in our DFT code, at the one k-point (¼, ¼, ¼) and at the film's own fixed lattice. r²SCAN found the structures, with the middle of a smooth cutoff at 330 eV in the searches and then at 540 eV. HSE06, DD-PBE0 and HISS are single points at those structures, at 510 eV. DD-PBE0 has 1/ε∞ = 0.248 of exact exchange, by the film's calculated ε∞, and HISS is a double range-separated hybrid. An even number of electrons was relaxed without spin, and then tested for a lower magnetic state in r²SCAN, but in the hybrids only at a peroxide's saddles with a narrow gap. \"HSE06, relaxed\" is no single point, but has each structure converged again in HSE06. At each charge DFT relaxed starting structures about the site. Where a first round of those gave a form of the wanted sort, with an even number of electrons, a learned potential proposed more. The lowest form of that sort was taken, which needn't be the lowest in the cell. Where hops were searched, it then settled, step by step, into any lower minimum that it reaches with its charge kept, either over less than 0.2 eV or, if that minimum is no hop away, by a way no higher than its lowest hop. The film wasn't annealed about it. At −2 the added O is an oxide ion like the rest, and is taken to be the one that is left over when all O are matched to the perfect film's sites by the least movement. At 0 two O are bonded, as a peroxide. The first starts lay within about 3.5 Å of the chosen O, and were followed wherever they relaxed to. The charge −1, which has one hole within 4.2 Å of the added O, was searched from their forms. A single hole counts as trapped if two atoms have at least 0.45 of its spin in r²SCAN, by Hirshfeld's moments. r²SCAN tends to spread a hole, and to distort the film too little about it. It may find none where a hybrid would, and the hybrids' single points may bind one too weakly. That, or a missed form, would make the correlation energy U too low. So a hole was also relaxed in HSE06 directly, with the metals pushed back from one O near the defect, and the spin set there. It began from r²SCAN's lowest minimum, or from the form with no hole, and r²SCAN's starts may include its result. In \"HSE06, relaxed\", levels and comparisons between sites take the lower of the two forms, unless that hole went over 4.2 Å away. Where it's over 0.1 eV the lower, those comparisons leave out the other methods' values that involve this charge, as a film's means always do. They leave out those values in every method where HSE06's hole didn't stay at the defect, and r²SCAN's lies over 0.2 eV above one that spread or went elsewhere. A hop moves the defect by over 1.5 Å, or changes which anions are bonded to each other. It keeps its charge all the way, and in r²SCAN has a barrier back of at least 0.15 eV. Ways on which the charge leaves for a band weren't aimed at, and don't count. An oxide ion often moves by pushing on the next, so any O within 3 Å of it may make that move. But where the spare's own place moves no more than 1.5 Å, it's called a rearrangement, and isn't ranked among the ion's hops. A peroxide's paths were searched without spin, so a lower one on which its two holes part would be missed. A hop's barrier is r²SCAN's highest saddle over the start, with no zero-point energy or correction for images. Where it has several, those within 0.1 eV of that one were tested too, and some lower ones, as where its prefactor is large. So was every saddle at which a peroxide's bond is over 1.6 Å long, or shared with a third O, as the hybrids raise those. Its rate adds the waiting time over any of them that lengthens the wait by a quarter or more in some method. An untested one may still be the slowest. A rate is along that one way, and counts no time in any minimum but the start. A hop's end may fall further. A single hop may be undone, so these aren't the activation energies of diffusion. Rates are from harmonic transition-state theory with quantum modes and no thermal expansion, times Skodje and Truhlar's tunnelling factor for a parabolic barrier. A prefactor is one saddle's rate divided by exp(−barrier/kT), so it includes the zero-point energy, which the barrier leaves out. Every method's rate has r²SCAN's prefactor, in which any other mode within 15 cm⁻¹ of zero counts as 15. A hop is a site's lowest of its sort in r²SCAN, even where the defect would sooner ionise. A site has no value where none of that sort was converged, and may have none where its search suggests a lower one, so those that have one needn't be typical. Nor has it one in a method in which the hop is shallow, with a filled level at its start or a counted saddle over the conduction edge or within 0.3 eV of it. Of a site's hops that end with the same sort of bonds among anions, only the lowest counts, and none does where a lower way was left unjoined. Two sites that lead to one form and hop count once. Each quantity is over the sites that have it in all the methods shown, if there are at least four, and a method that lacks over a fifth of its sites isn't shown. Any groups are by the metals about the defect's anion at the start.", "film's_making": "The film is modelled by 7 cubic, periodic and stoichiometric cells of 162 atoms, with no surface and no hydrogen of their own. A learned potential cooled each from a melt, at 10 K/ps from 1,900 to 700 K, at no pressure. 5 more of this film's cells were dropped for beginning to crystallise. r²SCAN relaxed the cells to zero pressure, though a cube keeps a shear stress of about 1 GPa, and aged them: it put a vacancy (neutral, and +2) or a proton at each O, or a hydride beside each metal atom, relaxed, undid that and relaxed again, and kept any form that was over 0.04 eV lower with no O–O or metal–metal bond. A wider search can still find lower ones. A sputtered or ALD film isn't made so, and its structure may differ.", "known_errors": {"hops": "At 14 sites of seven such defects in two compositions, r²SCAN's search was repeated with about twice the starts and paths. Two, of F and Cl in an O's place, found lower starts and hadn't ended. Of the others' 14 lowest barriers, eight stayed within 0.05 eV, and six fell, by 3 to 23%, so a lower hop is often missed. Converged again in cells four times as large, in r²SCAN at the lower cutoff, 13 barriers moved by 0.06 eV (root mean square; 4% of their mean), and one of them by about 20%. Another, which moves 26 atoms, didn't converge there. At the same structures, 94 r²SCAN barriers, none of them O₂'s, differed in VASP by 0.05 eV (root mean square; 4% of their mean), and the oxide ion's by 9%. Against the RPA at the same structures, 131 barriers of F, Cl, N₂ and the oxide ion differed by 8% in r²SCAN, 4% in HSE06, 5% in DD-PBE0 and 14% in HISS (root mean squares, over their mean of 1.3 eV). But 31 of a peroxide were on average 5% under the RPA's in r²SCAN, and 28% over it in HSE06, 33% in DD-PBE0 and 55% in HISS. These defects' prefactors weren't tested, and nor was the harmonic approximation."}, "lab_check": {"hops": "We know of no measured barrier or rate that is surely this defect's, so these values are unchecked."}, "density_g/cm³": 6.32, "sites": "14 in 7 cells, each an O that was chosen at random, apart from its cell's others", "sites_at_which_a_hop_was_found,_by_charge": {"−2": 14, "0": 14}, "the barrier of the lowest hop found at charge −2 (the spare oxide ion moves on), in eV": {"sites": 10, "mean": {"r²SCAN": 0.75, "HSE06": 0.77, "DD-PBE0": 0.78, "HISS": 0.8, "HSE06, relaxed": 0.77}, "standard_deviation": {"r²SCAN": 0.23, "HSE06": 0.25, "DD-PBE0": 0.25, "HISS": 0.35, "HSE06, relaxed": 0.25}, "least": {"r²SCAN": 0.3, "HSE06": 0.39, "DD-PBE0": 0.39, "HISS": 0.43, "HSE06, relaxed": 0.42}, "most": {"r²SCAN": 1.07, "HSE06": 1.18, "DD-PBE0": 1.18, "HISS": 1.33, "HSE06, relaxed": 1.19}, "note": "Those that have it needn't be typical. At 7 of them, in some method and with electrons at the conduction edge, the defect may sooner change its charge."}, "log10 of the rate per second of the lowest hop found at charge −2 (the spare oxide ion moves on), at 100 °C": {"sites": 10, "mean": {"r²SCAN": 2.6, "HSE06": 2.3, "DD-PBE0": 2.3, "HISS": 1.9, "HSE06, relaxed": 2.3}, "standard_deviation": {"r²SCAN": 2.9, "HSE06": 2.9, "DD-PBE0": 3.0, "HISS": 4.0, "HSE06, relaxed": 3.0}}, "log10 of the rate per second of the lowest hop found at charge −2 (the spare oxide ion moves on), at 250 °C": {"sites": 10, "mean": {"r²SCAN": 5.5, "HSE06": 5.3, "DD-PBE0": 5.3, "HISS": 5.0, "HSE06, relaxed": 5.3}, "standard_deviation": {"r²SCAN": 2.2, "HSE06": 2.1, "DD-PBE0": 2.1, "HISS": 2.7, "HSE06, relaxed": 2.1}}, "log10 of the rate per second of the lowest hop found at charge −2 (the spare oxide ion moves on), at 400 °C": {"sites": 10, "mean": {"r²SCAN": 7.1, "HSE06": 7.0, "DD-PBE0": 7.0, "HISS": 6.8, "HSE06, relaxed": 7.0}, "standard_deviation": {"r²SCAN": 1.8, "HSE06": 1.7, "DD-PBE0": 1.7, "HISS": 2.0, "HSE06, relaxed": 1.7}}, "the barrier of the lowest hop found at charge 0 (the O–O bond passes to another pair of O), in eV": {"sites": 12, "mean": {"r²SCAN": 1.13, "HSE06": 1.55, "DD-PBE0": 1.56, "HISS": 1.89, "HSE06, relaxed": 1.54}, "standard_deviation": {"r²SCAN": 0.11, "HSE06": 0.13, "DD-PBE0": 0.13, "HISS": 0.15, "HSE06, relaxed": 0.13}, "least": {"r²SCAN": 0.95, "HSE06": 1.39, "DD-PBE0": 1.41, "HISS": 1.71, "HSE06, relaxed": 1.39}, "most": {"r²SCAN": 1.33, "HSE06": 1.86, "DD-PBE0": 1.87, "HISS": 2.28, "HSE06, relaxed": 1.85}, "note": "At 12 of them, in some method and with electrons at the conduction edge, the defect may sooner change its charge."}, "log10 of the rate per second of the lowest hop found at charge 0 (the O–O bond passes to another pair of O), at 100 °C": {"sites": 12, "mean": {"r²SCAN": -1.9, "HSE06": -7.5, "DD-PBE0": -7.7, "HISS": -12.2, "HSE06, relaxed": -7.4}, "standard_deviation": {"r²SCAN": 1.8, "HSE06": 1.9, "DD-PBE0": 1.9, "HISS": 2.0, "HSE06, relaxed": 1.9}}, "log10 of the rate per second of the lowest hop found at charge 0 (the O–O bond passes to another pair of O), at 250 °C": {"sites": 12, "mean": {"r²SCAN": 2.4, "HSE06": -1.6, "DD-PBE0": -1.7, "HISS": -5.0, "HSE06, relaxed": -1.5}, "standard_deviation": {"r²SCAN": 1.3, "HSE06": 1.4, "DD-PBE0": 1.4, "HISS": 1.4, "HSE06, relaxed": 1.4}}, "log10 of the rate per second of the lowest hop found at charge 0 (the O–O bond passes to another pair of O), at 400 °C": {"sites": 12, "mean": {"r²SCAN": 4.8, "HSE06": 1.7, "DD-PBE0": 1.6, "HISS": -0.9, "HSE06, relaxed": 1.7}, "standard_deviation": {"r²SCAN": 1.1, "HSE06": 1.1, "DD-PBE0": 1.1, "HISS": 1.2, "HSE06, relaxed": 1.1}}}